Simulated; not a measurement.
{"formula": "CaY3Pt4", "space_group": "Pm", "property": "Bader charges", "method": {"name": "r²SCAN, with Bader's analysis of the density", "program": "our DFT code", "known_error": "In our tests on over 100 crystals, our DFT code's and VASP's mean charges of an element differed by 0.01 e in the median, and by about 0.3 e at most, in perchlorates, where our DFT code's match a calculation with all the electrons."}, "notes": ["Sites are numbered by element in the order of the structure's list, and are given only where an element's atoms differ by 0.05 e or more.", "A Bader charge is not an oxidation state: in a salt it's usually smaller, and in an alloy it also counts how the atoms share the space.", "Our own script averages the atoms' charges, and gives any maximum of the density on a bond between two like atoms of a non-metal or metalloid to those atoms.", "Electrons between the atoms, as in an electride, count as an atom's unless the density has a maximum there.", "The values leave out spin–orbit coupling."], "values": {"mean_charges_e": {"Ca": 1.37, "Y": 1.75, "Pt": -1.66}, "charges_of_unlike_sites_e": {"Pt1": -1.65, "Pt2": -1.7, "Pt3": -1.66, "Pt4": -1.63}, "mean_basin_volumes_Å3": {"Ca": 13.2, "Y": 15.3, "Pt": 29.7}}, "structure": {"cell": {"a": 5.622, "b": 4.408, "c": 7.184, "beta": 90.67}, "sites": [["Ca", "1a", 0, 0, 0], ["Y", "1a", 0.2238, 0, 0.4989], ["Y", "1b", 0.4973, 0.5, 0.137], ["Y", "1b", 0.7238, 0.5, 0.639], ["Pt", "1a", 0.509, 0, 0.8585], ["Pt", "1a", 0.703, 0, 0.364], ["Pt", "1b", 0.0122, 0.5, 0.2879], ["Pt", "1b", 0.2156, 0.5, 0.7652]], "relaxed_in": "r²SCAN", "starting_structure": "a guess, made by putting other elements into another crystal's structure, and relaxing or resizing it with learned potentials"}, "ground_state": {"method": "r²SCAN", "program": "our DFT code", "energy_above_hull_meV_per_atom": 6, "magnetic_order": "none"}, "run_times": {"this_property": ["Our DFT code, r²SCAN single point with Bader charges (8 atoms, 480 k-points): 20 s on 16 vCPUs (AMD EPYC)."]}}